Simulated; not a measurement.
{"material": "Pnnm CuSe₂(010) on C2/c Ta₂O₅(100)", "family": "metals on semiconductors and insulators", "design": {"substrate": "Ta2O5", "film": "CuSe2", "fit": 1}, "method": "One abrupt interface between two stoichiometric slabs in vacuum, at 0 K, with the film strained to the substrate. Indices are on the axes of each space group's standard setting. Each crystal was relaxed beforehand in r²SCAN+rVV10 in VASP. The learned potential PET-MAD ranked its faces and endings, and with D3 chose the arrangement, and but for magnetic metals and some other magnets set the film's thinning and inner displacements and each slab's far face, which DFT holds as they are. r²SCAN+rVV10 in our DFT code (PAW, 480 eV, dipole correction) relaxed up to 6 Å on each side of the interface, and the same atoms of each slab alone, for up to three pairs of endings. The values are those of the pair with the highest work of separation less the cost of its two cuts, which is the potential's less what the bare slabs gain in DFT. Band edges are those of the unstrained bulk crystals in HSE06, plus any spin–orbit shift from r²SCAN in VASP, lined up by the atoms' potentials in each slab's middle, and followed to the interface along any field there.", "check_against_measurements": {"summary": "The barriers were compared with published measurements on 249 pairs, whatever face was measured and with a pair's two barriers related by its measured gap, and were 0.45 eV off for electrons and 0.53 for holes (root mean square), with the largest misses on wide gaps. Their differences between two substrates under one metal beat predicting none, though for electrons only narrowly without the gaps of over 5 eV, but those between two metals on one substrate didn't: they were 0.44 eV off against 0.38, though 70% of those measured at 0.2 eV or more had the right sign. The works were compared with those of 62 pairs, mostly from liquid drops on ceramics or glass and then raised by 28% (the median by which the solid metals' calculated surface energies exceed their liquids' measured surface tensions), and were 0.76 J/m² too high on average, most of all on nitrides, SiC and diamond, and their differences were worse than predicting none (1.04 against 0.54 J/m²). The dipole is unchecked. Where two metals' barriers were calculated to differ by 0.65 eV or more, the measured difference was typically a third of that, so a ranking of metals is the calculation's, and may not hold in real contacts. The 25 electron barriers that were calculated at 0.6 eV or less, with 1.5 eV or more for holes, were 0.5 eV too low on average. About a fifth of the library was added after this comparison: most of its magnets, ordered alloys and semimetals, every crystal of over 24 atoms, and those with Pr, Nd or a noble gas. Eleven electron barriers with those metals, seven of them Cr's, were then 0.77 eV off, or 0.43 without Cr on BN, which was 2.2 eV too low. Three more were stopped unfinished.", "properties": {"electron barrier": {"bar": "missed, with an error in a change of substrate of 0.63 eV, against a bar of 0.40 and 1.31 for predicting no change", "least_change_taken_as_resolved": "0.65 eV"}, "hole barrier": {"bar": "missed, with an error in a change of substrate of 0.80 eV, against a bar of 0.40 and 1.71 for predicting no change", "least_change_taken_as_resolved": "0.8 eV"}}, "failed": {"a barrier's change between two metals on one substrate": "an error of 0.44 eV, against a bar of 0.40 and 0.38 for predicting no change", "work of separation": "an error in a change of 1.04 J/m², against a bar of 0.45 and 0.54 for predicting no change"}}, "known_limit": "Against measurements of liquid metals on crystals with a gap, this method's works of separation did worse than predicting no change. They are those of ideal, clean faces, and can be many times the measured ones, above all on diamond, SiC and nitrides. Our DFT code often warns that a k-mesh, which is shifted off Γ, lacks the crystal's symmetry. For 107 bulk crystals with that warning, the HSE06 gaps were within 0.1 eV of VASP's. Its effect on the slabs is untested.", "warnings": ["This is the B form of Ta₂O₅, which is made under pressure, and not the form of usual films.", "Nothing tests how far the two crystals would react in time, or whether this interface could be grown. Other faces, endings or oxygen contents can give very different values."], "substrate": {"formula": "Ta2O5", "space_group": "C2/c", "lattice_lengths_A": [12.798, 4.838, 5.511], "face": "(100)", "cells_in_the_ending": 1, "outer_planes_before_relaxing": "O₂, Ta₂ at 0.8 Å, O₂ at 1.2 Å, O₂ at 2.5 Å", "on_the_relaxed_bare_face": "each element's outermost atom lies at a depth of 0.0 Å for O and 0.8 Å for Ta", "hse06_gap_eV": 4.69, "r2scan_rvv10_gap_without_spin_orbit_coupling_eV": 3.68, "spin_orbit_coupling_included": true, "bare_ionisation_energy_eV": 8.86, "bare_electron_affinity_eV": 4.17}, "film": {"formula": "CuSe2", "space_group": "Pnnm", "lattice_lengths_A": [5.006, 6.195, 3.737], "face": "(010)", "cells_in_the_ending": 1, "outer_planes_before_relaxing": "Se, Cu at 0.7 Å, Se at 1.4 Å", "on_the_relaxed_bare_face": "each element's outermost atom lies at a depth of 0.0 Å for Se and 0.9 Å for Cu", "note": "The lattice lengths are the unstrained crystal's, and the bare levels the strained film's.", "bare_work_function_eV": 5.02}, "fit": "3 cells of CuSe₂(010) on 2 of Ta₂O₅(100), with [100] along [010], in 53.3 Å² and 120 atoms; the film is strained by −1.7% and −3.4% in the plane and +4.1% along its normal", "values": {"electron_barrier_eV": 1.4, "hole_barrier_eV": 3.29, "work_of_separation_J_per_m2": 0.52, "shortest_distance_across_A": 2.94, "interface_dipole_eV": -0.56}, "standard_errors": {}, "definitions": {"electron_barrier_eV": "The substrate's conduction edge less the Fermi level.", "hole_barrier_eV": "The Fermi level less the substrate's valence edge.", "work_of_separation_J_per_m2": "The energy to part the interface into two relaxed slabs, with the film still strained.", "shortest_distance_across_A": "The shortest distance between an atom of the substrate and one of the film.", "interface_dipole_eV": "How far joining raises the film's levels against the substrate's, from where a common vacuum level puts them."}, "search": ["the learned potential PET-MAD, with D3's dispersion, relaxed 32 placings, and has a work of separation of 0.52 J/m² for this one", "Ta₂O₅ ends, before relaxing and in one cell of its face, in O₂, Ta₂ at 0.8 Å, O₂ at 1.2 Å, O₂ at 2.5 Å", "CuSe₂ ends, before relaxing and in one cell of its face, in Se, Cu at 0.7 Å, Se at 1.4 Å"], "other_endings": [], "bonding": "shortest distance across 2.94 Å (Se–O, the film's atom first); contacts within 1.17 times their covalent radii and 0.7 Å of both atoms' shortest: Se–Ta 5.6 per nm² at 3.11–3.28 Å", "structure": {"cell_A": [[4.838, 0.0, 0.0], [0.0, 11.022, 0.0], [0.0, 0.0, 44.8]], "symbols": "O O Ta Ta O O O O O O Ta Ta O O O O Ta Ta O O O O O O Ta Ta O O O O Ta Ta O O O O O O Ta Ta O O O O Ta Ta O O O O O O Ta Ta O O O O Ta Ta O O O O O O Ta Ta O O O O Ta Ta O O O O O O Ta Ta O O Se Cu Se Se Cu Se Se Cu Se Se Cu Se Se Cu Se Se Cu Se Se Cu Se Se Cu Se Se Cu Se Se Cu Se Se Cu Se Se Cu Se", "substrate_atoms": 84, "positions_from_the_learned_potential_A": [[0.14, 5.14, 6.98], [4.69, 2.39, 6.98], [1.07, 3.65, 7.79], [3.75, 0.89, 7.79], [2.27, 2.12, 7.8], [2.56, 4.88, 7.8], [4.34, 0.99, 9.58], [0.49, 3.74, 9.59], [2.7, 2.86, 10.92], [2.14, 0.11, 10.92], [3.64, 1.34, 11.32], [1.2, 4.09, 11.32], [4.49, 5.05, 12.13], [0.35, 2.29, 12.13], [2.77, 1.22, 13.24], [2.07, 3.98, 13.24], [3.61, 4.94, 14.05], [1.23, 2.19, 14.05], [4.56, 3.41, 14.44], [0.27, 0.66, 14.44], [1.96, 2.55, 15.78], [2.88, 5.3, 15.78], [0.27, 4.44, 17.13], [4.56, 1.68, 17.13], [1.23, 2.91, 17.52], [3.61, 0.15, 17.52], [2.07, 1.12, 18.33], [2.77, 3.88, 18.33], [0.34, 2.8, 19.45], [4.5, 0.04, 19.43], [1.2, 1.0, 20.23], [3.65, 3.75, 20.27], [2.14, 4.98, 20.65], [2.69, 2.23, 20.65], [4.33, 4.12, 22.02], [0.45, 1.38, 21.96], [2.54, 0.21, 23.59], [2.3, 2.95, 23.66], [3.75, 4.22, 23.82], [1.08, 1.46, 23.72], [4.73, 2.72, 24.63], [0.15, 5.49, 24.63], [0.14, 10.65, 6.98], [4.69, 7.9, 6.98], [1.07, 9.16, 7.79], [3.75, 6.4, 7.79], [2.27, 7.63, 7.8], [2.56, 10.39, 7.8], [4.34, 6.5, 9.58], [0.49, 9.25, 9.59], [2.7, 8.37, 10.92], [2.14, 5.62, 10.92], [3.64, 6.85, 11.32], [1.2, 9.61, 11.32], [4.49, 10.56, 12.13], [0.35, 7.8, 12.13], [2.77, 6.73, 13.24], [2.07, 9.49, 13.24], [3.61, 10.45, 14.05], [1.23, 7.7, 14.05], [4.56, 8.93, 14.44], [0.27, 6.17, 14.44], [1.96, 8.06, 15.78], [2.88, 10.81, 15.78], [0.27, 9.95, 17.13], [4.56, 7.19, 17.13], [1.23, 8.42, 17.52], [3.61, 5.66, 17.52], [2.07, 6.63, 18.33], [2.77, 9.39, 18.33], [0.35, 8.31, 19.44], [4.49, 5.55, 19.45], [1.2, 6.5, 20.24], [3.64, 9.26, 20.22], [2.15, 10.5, 20.65], [2.69, 7.74, 20.65], [4.4, 9.63, 21.94], [0.48, 6.85, 21.99], [2.56, 5.75, 23.7], [2.26, 8.51, 23.61], [3.76, 9.73, 23.69], [1.09, 6.98, 23.76], [4.67, 8.24, 24.56], [0.11, 10.99, 24.56], [4.5, 9.65, 37.82], [3.16, 0.47, 36.88], [1.56, 9.65, 36.45], [4.02, 0.47, 34.53], [0.68, 9.65, 33.84], [2.17, 0.46, 33.11], [4.58, 9.65, 31.34], [3.1, 0.47, 30.59], [1.6, 9.65, 29.93], [3.98, 0.52, 28.04], [0.65, 9.66, 27.59], [2.06, 0.43, 26.7], [4.5, 2.31, 37.82], [3.16, 4.14, 36.88], [1.56, 2.3, 36.45], [4.02, 4.14, 34.53], [0.68, 2.3, 33.84], [2.17, 4.14, 33.11], [4.6, 2.3, 31.33], [3.1, 4.14, 30.62], [1.6, 2.31, 29.91], [4.01, 4.13, 28.06], [0.75, 2.34, 27.46], [2.18, 4.16, 26.6], [4.5, 5.98, 37.82], [3.16, 7.82, 36.88], [1.56, 5.98, 36.45], [4.02, 7.81, 34.53], [0.68, 5.98, 33.84], [2.17, 7.81, 33.11], [4.59, 5.98, 31.34], [3.1, 7.81, 30.6], [1.6, 5.97, 29.92], [3.96, 7.77, 27.99], [0.71, 5.94, 27.47], [1.99, 7.83, 26.71]], "relaxed_positions_A": [[0.14, 5.14, 6.98], [4.69, 2.39, 6.98], [1.07, 3.65, 7.79], [3.75, 0.89, 7.79], [2.27, 2.12, 7.8], [2.56, 4.88, 7.8], [4.34, 0.99, 9.58], [0.49, 3.74, 9.59], [2.7, 2.86, 10.92], [2.14, 0.11, 10.92], [3.64, 1.34, 11.32], [1.2, 4.09, 11.32], [4.49, 5.05, 12.13], [0.35, 2.29, 12.13], [2.77, 1.22, 13.24], [2.07, 3.98, 13.24], [3.61, 4.94, 14.05], [1.23, 2.19, 14.05], [4.56, 3.41, 14.44], [0.27, 0.66, 14.44], [1.96, 2.55, 15.78], [2.88, 5.3, 15.78], [0.27, 4.44, 17.13], [4.56, 1.68, 17.13], [1.23, 2.91, 17.52], [3.61, 0.15, 17.52], [2.07, 1.12, 18.33], [2.77, 3.88, 18.33], [0.34, 2.81, 19.44], [4.49, 0.05, 19.43], [1.19, 1.02, 20.24], [3.65, 3.78, 20.29], [2.14, 5.0, 20.65], [2.69, 2.25, 20.65], [4.33, 4.11, 22.03], [0.43, 1.37, 21.96], [2.53, 0.2, 23.54], [2.3, 2.94, 23.63], [3.73, 4.22, 23.84], [1.08, 1.46, 23.73], [4.73, 2.72, 24.62], [0.14, 5.49, 24.63], [0.14, 10.65, 6.98], [4.69, 7.9, 6.98], [1.07, 9.16, 7.79], [3.75, 6.4, 7.79], [2.27, 7.63, 7.8], [2.56, 10.39, 7.8], [4.34, 6.5, 9.58], [0.49, 9.25, 9.59], [2.7, 8.37, 10.92], [2.14, 5.62, 10.92], [3.64, 6.85, 11.32], [1.2, 9.61, 11.32], [4.49, 10.56, 12.13], [0.35, 7.8, 12.13], [2.77, 6.73, 13.24], [2.07, 9.49, 13.24], [3.61, 10.45, 14.05], [1.23, 7.7, 14.05], [4.56, 8.93, 14.44], [0.27, 6.17, 14.44], [1.96, 8.06, 15.78], [2.88, 10.81, 15.78], [0.27, 9.95, 17.13], [4.56, 7.19, 17.13], [1.23, 8.42, 17.52], [3.61, 5.66, 17.52], [2.07, 6.63, 18.33], [2.77, 9.39, 18.33], [0.35, 8.32, 19.43], [4.49, 5.56, 19.45], [1.19, 6.52, 20.25], [3.64, 9.28, 20.23], [2.15, 10.52, 20.64], [2.69, 7.76, 20.64], [4.41, 9.62, 21.94], [0.46, 6.85, 21.98], [2.55, 5.74, 23.67], [2.27, 8.5, 23.57], [3.74, 9.73, 23.69], [1.08, 6.98, 23.76], [4.67, 8.25, 24.55], [0.1, 10.99, 24.55], [4.52, 9.65, 37.86], [3.18, 0.46, 36.93], [1.58, 9.65, 36.5], [4.04, 0.46, 34.57], [0.7, 9.64, 33.88], [2.19, 0.46, 33.16], [4.61, 9.64, 31.34], [3.12, 0.46, 30.63], [1.62, 9.64, 29.92], [4.02, 0.51, 28.01], [0.66, 9.65, 27.58], [2.1, 0.41, 26.66], [4.52, 2.3, 37.86], [3.18, 4.14, 36.93], [1.58, 2.3, 36.5], [4.04, 4.13, 34.57], [0.7, 2.3, 33.88], [2.19, 4.13, 33.16], [4.62, 2.3, 31.32], [3.13, 4.13, 30.6], [1.63, 2.29, 29.89], [4.07, 4.12, 28.03], [0.77, 2.31, 27.45], [2.24, 4.16, 26.58], [4.52, 5.97, 37.86], [3.18, 7.81, 36.93], [1.58, 5.97, 36.5], [4.04, 7.81, 34.57], [0.7, 5.97, 33.88], [2.19, 7.81, 33.16], [4.61, 5.96, 31.33], [3.11, 7.8, 30.64], [1.62, 5.97, 29.91], [3.99, 7.75, 27.97], [0.73, 5.94, 27.48], [2.02, 7.82, 26.68]], "largest_force_eV_per_A": 0.014}, "run_times": ["structure search with the learned potential PET-MAD and D3 (120 atoms): 331 s on 16 vCPUs (AMD EPYC).", "r²SCAN+rVV10 potentials and edges of a bulk crystal in our DFT code (14 atoms): 9 s on 16 vCPUs (Intel Xeon).", "HSE06 band edges of a bulk crystal in our DFT code (14 atoms): 10 s on 16 vCPUs (AMD EPYC).", "r²SCAN+rVV10 relaxation of a slab in our DFT code, 3 runs (36 to 120 atoms): 52 to 1,010 s each on 16 vCPUs (AMD EPYC, Intel Xeon).", "r²SCAN+rVV10 single point of a slab in our DFT code, 3 runs (36 to 120 atoms): 122 to 546 s each on 16 vCPUs (AMD EPYC, Intel Xeon)."]}